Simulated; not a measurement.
{"formula": "BaNi2S4", "space_group": "P2_1/m", "property": "surface energy and band edges", "of": {"face": "(0 1 0)", "terminations": ["BaNiS2, with NiS2 at 1.63 Å beneath it as cut", "NiS2, with BaNiS2 at 1.63 Å beneath it as cut"]}, "method": {"name": "r²SCAN on a slab", "program": "dft"}, "notes": ["The cut breaks 9.1 Ba–S (3.27 to 3.38 Å) and 6.9 Ni–S (2.19 to 2.21 Å) bonds per nm², for the two new faces together.", "The slab's two sides differ, so its energy and stress are their means, and any pair of numbers is in the order of the terminations.", "The slab is bare and stoichiometric. A learned potential (PET-OMat) chose its cut."], "caution": "Some of these results are doubtful; see the notes after them.", "structure": {"cell": {"a": 6.495, "b": 6.515, "c": 7.145, "beta": 109.43}, "sites": [["Ba", "2e", 0.2825, 0.25, 0.4927], ["Ni", "2a", 0, 0, 0], ["Ni", "2e", 0.5125, 0.25, 0.0079], ["S", "2e", 0.0254, 0.25, 0.8004], ["S", "2e", 0.7909, 0.25, 0.5134], ["S", "4f", 0.3595, 0.0034, 0.1237]], "relaxed_in": "r²SCAN", "starting_structure": "a guess, made by putting other elements into another crystal's structure, and relaxing or resizing it with learned potentials", "slab": {"atoms": 42, "thickness_A": 19.5, "surface_cell": {"a": 6.49, "b": 7.14, "gamma": 70.6}}}, "values": {"mean_surface_energy_J_per_m2": null, "ionisation_energy_eV": null, "electron_affinity_eV": null}, "ground_state": {"method": "r²SCAN", "program": "dft", "energy_above_hull_meV_per_atom": 33, "magnetic_order": "none"}, "notes_on_the_results": {"notes": ["As cut, the slab has an electric field inside, from a polar cut or from charge that passes between its sides, and it wasn't relaxed. Another termination of this face needn't have one. Such a field tilts a slab's levels, and makes its energy depend on its thickness. So its figures are unreliable, and none is given as a value.", "The remaining notes are on the crystal's structure and ground state.", "At its size, the gap in r²SCAN is typically 20 to 40% too narrow, by our tests, and can be under half the real one."], "on_the_method": {"known_error": "None applies, since it gives no value."}}, "run_times": {"this_property": ["The learned potential PET-OMat, first guess at the structure, which DFT may not use (14 atoms): 8 s on 4 vCPUs (Intel Xeon).", "The learned potential PET-OMat, screening and relaxations of candidate slabs, 3 runs (at most 128 atoms): from 81 s (1 face) to 12 min (16 faces) on 16 vCPUs, summing to 15 min.", "r²SCAN single point, 31 runs: from 14 s (56 atoms, 6 k-points, cell with vacuum) to 5.5 min (84 atoms, 45 k-points, cell with vacuum) on 16 vCPUs, summing to 44 min.", "r²SCAN single point, 4 runs: from 36 s (14 atoms, 5×5×5 k-mesh) to 1.8 min (14 atoms, 120 k-points) on 4 vCPUs (Intel Xeon), summing to 3.8 min.", "r²SCAN relaxation in a fixed cell, 10 runs (cell with vacuum): from 29 s (42 atoms, 16 k-points, 5 steps) to 4.5 min (56 atoms, 8 k-points, 18 steps) on 16 vCPUs, summing to 19 min.", "r²SCAN single point with band energies, 5 runs (cell with vacuum): from 29 s (42 atoms, 25 k-points, bands at 16 k-points) to 5.5 min (84 atoms, 15 k-points, bands at 14 k-points) on 16 vCPUs, summing to 14 min.", "r²SCAN single point with band energies, 2 runs (14 atoms, bands at 1 k-point): 23 s (48 k-points) and 28 s (80 k-points) on 4 vCPUs (Intel Xeon).", "HSE06 single point with band energies (14 atoms, 48 k-points, bands at 4 k-points): 26 s on 16 vCPUs (Intel Xeon).", "HSE06 single point, 5 runs (cell with vacuum): from 37 s (28 atoms, 9 k-points) to 7.2 min (56 atoms, 6 k-points) on 16 vCPUs, summing to 14 min.", "Together these used 29 vCPU-hours.", "These runs were for 8 cuts of its faces together."]}}